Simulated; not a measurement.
{"formula": "ZrGeF6", "space_group": "P2/c", "property": "orbital make-up of the electronic states", "method": {"name": "r²SCAN+rVV10, with Löwdin's projections of the states", "program": "our DFT code", "known_error": "In our tests on 61 crystals, our DFT code and VASP agreed within 0.05 eV on a centre and 1 point on a share nine times in ten, but another choice of orbitals often changes a share by 10 to 60% of itself, and typically moves a centre by 0.1 eV, or by 0.3 for an early metal's d and 0.7 for a metal's p."}, "notes": ["Our DFT code projects the states on free atoms' orbitals, made orthogonal by Löwdin's method, and our own script averages over energy, so counts and shares are approximate.", "A shell's centre is the mean energy of the middle 80% of its filled states, over all its element's atoms, and its marks are the means around their 10% and 90% points. Its count includes its share of the bonds, so a formally empty shell has one too.", "What a shell has below the lowest energy that is counted, as in the 2s bands of N, O and F, is left out, so its count can be short.", "Energies are from the valence-band top, and states are counted down to −12 eV, or −17 for Ge 4s. A shell may have gaps between its marks, so its centre is a mean and needn't be a level. Weight in a distant band can pull a mark far out, and the centre too.", "The shares of the highest filled and the lowest empty state are means over any states that are degenerate with them. Those within 0.3 eV can differ, since a flatter band nearby can outweigh that state.", "The rest of the states lies in shells that aren't named, such as most elements' outer s, or in no orbital, as between the atoms. Most metals' empty p shells aren't projected on, so their neighbours' counts and shares take in part of that weight.", "The remaining notes are on the crystal's structure and ground state.", "The gap of a halide in r²SCAN+rVV10 is typically 25 to 35% too narrow, by our tests."], "values": {"filled_shells": {"Zr 4d": {"electrons_per_atom": 1.5, "centre_eV": -4.88, "lower_mark_eV": -5.8, "upper_mark_eV": -2.8}, "Ge 4s": {"electrons_per_atom": 1.7, "centre_eV": -3.29, "lower_mark_eV": -7.9, "upper_mark_eV": -0.2}, "Ge 4p": {"electrons_per_atom": 0.9, "centre_eV": -3.68, "lower_mark_eV": -5.7, "upper_mark_eV": -0.2}, "F 2p": {"electrons_per_atom": 5.5, "centre_eV": -3.7, "lower_mark_eV": -5.6, "upper_mark_eV": -2.4}}, "shares_within_0.3_eV_of_the_valence_band_top_percent": {"Ge 4s": 48, "F 2p": 35, "Ge 4p": 12, "Zr 4d": 2, "the rest": 2}, "shares_within_0.3_eV_of_the_conduction_band_bottom_percent": {"Zr 4d": 81, "F 2p": 11, "Ge 4p": 4, "the rest": 3}, "shares_of_the_highest_filled_state_percent": {"Ge 4s": 52, "F 2p": 36, "Ge 4p": 11, "the rest": 1}, "shares_of_the_lowest_empty_state_percent": {"Zr 4d": 79, "Ge 4p": 9, "F 2p": 9, "the rest": 4}}, "structure": {"cell": {"a": 6.422, "b": 5.195, "c": 7.114, "beta": 118.74}, "sites": [["Zr", "2e", 0, 0.0363, 0.25], ["Ge", "2f", 0.5, 0.5902, 0.25], ["F", "4g", 0.105, 0.1963, 0.0173], ["F", "4g", 0.2424, 0.3112, 0.4174], ["F", "4g", 0.3256, 0.15, 0.8053]], "relaxed_in": "r²SCAN+rVV10", "starting_structure": "a guess, made by putting other elements into another crystal's structure, and relaxing or resizing it with learned potentials"}, "ground_state": {"method": "r²SCAN+rVV10", "program": "our DFT code", "energy_above_hull_meV_per_atom": 18, "magnetic_order": "none"}, "notes_on_the_results": {"notes": ["The remaining notes are on the crystal's structure and ground state.", "An estimate puts this formula's other structure higher. It rests on a stored DFT result in our DFT code's r²SCAN, shifted by a fit to the scale of our DFT code's r²SCAN+rVV10. Only the shift depends on a structure that a learned potential relaxed."]}, "run_times": {"this_property": ["Our DFT code, r²SCAN+rVV10 single point with density of states (16 atoms, 100 k-points, 990-point k-mesh for the density of states): 23 s on 16 vCPUs (AMD EPYC)."]}}